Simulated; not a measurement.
{"formula": "FrRaP", "space_group": "Pnma", "property": "relaxed structure and formation energy", "method": {"name": "r²SCAN+rVV10", "program": "dft", "known_error": "On compounds with a large volume per atom in our tests, it missed measured formation enthalpies by 0.06 eV per atom and volumes by 1.7% on average."}, "notes": ["A learned potential took the relaxation's first steps, and DFT finished it. No distortion of lower symmetry was looked for, except any that an order of spins or orbitals brings, so the crystal may be unstable against one.", "The values with spin–orbit coupling rest on a further run, with no atom moved. All the others leave it out.", "The hull is built from a list of measured and predicted phases of these elements, in the same method. Most of those were relaxed by a learned potential and then loosely by DFT, which in a few left the potential's cell as it was.", "Our list of phases has no other structure of this formula, so none was compared.", "Nearly all the compounds of Fr and Ra from which the hull is built are copies of like elements' compounds, so a missing competing phase is likelier than usual."], "caution": "Some of these results are doubtful; see the notes after them.", "values": {"formation_energy_eV_per_atom": -0.787, "energy_above_hull_meV_per_atom": 0, "band_gap_eV": 0.98, "gap_is_direct": true, "least_direct_gap_eV": 0.98, "density_g_per_cm3": 6.46, "volume_Å3_per_atom": 41.15, "magnetic_order": "none", "formation_energy_with_spin_orbit_eV_per_atom": -0.793, "band_gap_with_spin_orbit_eV": 0.99, "least_direct_gap_with_spin_orbit_eV": 0.99, "dimensions_of_bonding": 3, "is_polar": false, "nearest_neighbours_Å": {"Ra–P": 3.28, "Fr–P": 3.68}, "neighbours": {"Fr": "5 P (1 at 3.68, 2 at 3.91 and 2 at 4.14 Å) and 6 Ra at 4.02 to 4.19 Å [1 more P at 4.66 Å]", "Ra": "4 P (1 at 3.28, 1 at 3.29 and 2 at 3.32 Å) [RaP₄, with angles of 99, 111, 113 and 116°]", "P": "4 Ra (1 at 3.28, 1 at 3.29 and 2 at 3.32 Å) and 5 Fr (1 at 3.68, 2 at 3.91 and 2 at 4.14 Å)"}, "lowest_mixture_of_other_formulas": [{"formula": "Ra5P4", "space_group": "Pnma", "share_of_atoms": 0.6, "formation_energy_eV_per_atom": -1.11, "structure_is_by_analogy": true}, {"formula": "Fr", "share_of_atoms": 0.244}, {"formula": "Fr4P3", "space_group": "Cmcm", "share_of_atoms": 0.156, "formation_energy_eV_per_atom": -0.473, "structure_is_by_analogy": true}], "energy_above_that_mixture_meV_per_atom": -47}, "structure": {"cell": {"a": 9.344, "b": 5.55, "c": 9.523}, "sites": [["Fr", "4c", 0.0205, 0.25, 0.1646], ["Ra", "4c", 0.1535, 0.25, 0.5828], ["P", "4c", 0.3027, 0.25, 0.8957]], "relaxed_in": "r²SCAN+rVV10", "before_relaxation": {"source": "a guess, made by putting other elements into another crystal's structure, with its cell estimated from like compounds, by learned potentials and a fit to DFT's volumes", "space_group": "Pnma", "cell": {"a": 9.634, "b": 5.64, "c": 9.48}, "sites": [["Fr", "4c", 0.0188, 0.25, 0.1659], ["Ra", "4c", 0.1516, 0.25, 0.5902], ["P", "4c", 0.303, 0.25, 0.9045]]}}, "notes_on_the_results": {"notes": ["Through its 4 P, Ra shares edges with 2 Ra, and corners with 8 Ra (Ra–P–Ra 113 to 123°). That count leaves out Fr.", "The formation energy is relative to bcc Fr (a calculated form, as the solid has never been made), bcc Ra and black P (measured enthalpies usually start from red P or else from white P, which lies higher).", "The relaxed crystal is itself among the listed phases, one built by analogy with a form of CsBaP.", "Francium and radium have no stable isotopes, so this crystal is radioactive.", "No moments survive from a start with parallel spins.", "The band gap is direct, at Γ.", "At its size, the gap in r²SCAN+rVV10 is typically 20 to 40% too narrow, by our tests, and can be under half the real one."]}, "run_times": {"relaxation_and_ground_state": ["The learned potential PET-MAD, first guess at the structure, which DFT may not use (12 atoms): 10 s on 4 vCPUs (AMD EPYC).", "r²SCAN+rVV10 single point, 2 runs (12 atoms, 24 k-points): 41 s and 2.0 min (spin-polarised) on 4 vCPUs (Intel Xeon).", "r²SCAN+rVV10 relaxation, 3 runs (12 atoms): from 36 s (54 k-points, 2 steps) to 3.0 min (24 k-points, 10 steps) on 16 vCPUs (Intel Xeon), summing to 4.4 min.", "r²SCAN+rVV10 single point with band energies, 2 runs (12 atoms, 54 k-points): 26 s (bands at 14 k-points) and 43 s (bands at 68 k-points) on 16 vCPUs (Intel Xeon).", "r²SCAN+rVV10+SOC single point with band energies (12 atoms, 24 k-points, bands at 13 k-points): 2.9 min on 16 vCPUs (Intel Xeon).", "Together these used 2.4 vCPU-hours."]}}